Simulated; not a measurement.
{"formula": "Cs3K2CuP2", "space_group": "R-3m", "property": "Bader charges", "method": {"name": "r²SCAN+rVV10, with Bader's analysis of the density", "program": "our DFT code", "known_error": "In our tests on over 100 crystals, our DFT code's and VASP's mean charges of an element differed by 0.01 e in the median, and by about 0.3 e at most, in perchlorates, where our DFT code's match a calculation with all the electrons."}, "notes": ["A Bader charge is not an oxidation state: in a salt it's usually smaller, and in an alloy it also counts how the atoms share the space.", "Our own script averages the atoms' charges, and gives any maximum of the density on a bond between two like atoms of a non-metal or metalloid to those atoms.", "The remaining notes are on the crystal's structure and ground state.", "The gap in r²SCAN+rVV10 is typically 20 to 30% too narrow, by our tests."], "values": {"mean_charges_e": {"Cs": 0.65, "K": 0.73, "Cu": -0.13, "P": -1.64}, "mean_basin_volumes_Å3": {"Cs": 35.6, "K": 22.3, "Cu": 19.9, "P": 44.0}}, "structure": {"cell": {"a": 5.884, "c": 25.954}, "sites": [["Cs", "3a", 0, 0, 0], ["Cs", "6c", 0, 0, 0.1406], ["K", "6c", 0, 0, 0.2862], ["Cu", "3b", 0, 0, 0.5], ["P", "6c", 0, 0, 0.414]], "relaxed_in": "r²SCAN+rVV10", "starting_structure": "a guess, made by putting other elements into another crystal's structure, and relaxing or resizing it with learned potentials"}, "ground_state": {"method": "r²SCAN+rVV10", "program": "our DFT code", "energy_above_hull_meV_per_atom": 0, "magnetic_order": "none"}, "run_times": {"this_property": ["Our DFT code, r²SCAN+rVV10 single point with Bader charges (8 atoms, 196 k-points): 37 s on 4 vCPUs (Intel Xeon)."]}}